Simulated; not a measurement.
{"formula": "Ra2GdAg5S6", "space_group": "C2/m", "property": "magnetic ground state among collinear orders", "method": {"name": "r²SCAN", "program": "dft", "known_error": "On compounds whose moments are Gd's in our tests, it told rightly whether a magnet has a net moment or is an antiferromagnet in 74 of 88, and gave a net moment to 14 of the 68 antiferromagnets."}, "notes": ["The moments are spins alone, and a site's is that within a sphere whose radius is about 0.4 of its atom's shortest bond.", "The values with spin–orbit coupling rest on a further run, with no atom moved and the spins started along c. All the others leave it out.", "Nearly all the compounds of Ra from which the hull is built are copies of like elements' compounds, so a missing competing phase is likelier than usual.", "The gap in r²SCAN is typically 20 to 30% too narrow, by our tests."], "caution": "Some of these results are doubtful; see the notes after them.", "structure": {"cell": {"a": 14.159, "b": 4.266, "c": 11.206, "beta": 94.17}, "sites": [["Ag", "2a", 0, 0, 0], ["Ag", "4i", 0.0219, 0, 0.2528], ["Ag", "4i", 0.3614, 0, 0.0412], ["Ra", "4i", 0.2514, 0, 0.7091], ["Gd", "2d", 0, 0.5, 0.5], ["S", "4i", 0.1244, 0, 0.4524], ["S", "4i", 0.1582, 0, 0.0927], ["S", "4i", 0.4193, 0, 0.2641]], "relaxed_in": "r²SCAN", "starting_structure": "a guess, made by putting other elements into another crystal's structure, with its cell estimated from like compounds, by learned potentials and a fit to DFT's volumes"}, "values": {"magnetic_order": "antiferromagnetic", "kind_of_order_is_decided_in_this_method": true, "net_moment_μB_per_formula_unit": 0.0, "site_moments_μB": {"Gd": [6.96, -6.96]}, "with_spin_orbit": {"sizes_of_spin_moments_μB": {"Gd": 6.93}}, "without_it_on_the_same_k_points": {"sizes_of_spin_moments_μB": {"Gd": 6.96}}, "list_of_orders": [{"order": "the ground state's order (spins opposed in all of the Gd–Gd pairs at 4.27 Å, half at 7.39 Å and none at 11.21 Å)", "energy_meV_per_magnetic_atom": -0.9}, {"order": "spins opposed in all of the Gd–Gd pairs at 4.27 Å, half at 7.39 Å and all at 11.21 Å", "energy_meV_per_magnetic_atom": -0.9}, {"order": "spins opposed in none of the Gd–Gd pairs at 4.27 Å, none at 7.39 Å and all at 11.21 Å", "energy_meV_per_magnetic_atom": 0.0}, {"order": "spins opposed in none of the Gd–Gd pairs at 4.27 Å, all at 7.39 Å and none at 11.21 Å", "energy_meV_per_magnetic_atom": 0.0}, {"order": "parallel spins", "energy_meV_per_magnetic_atom": 0}]}, "ground_state": {"method": "r²SCAN", "program": "dft", "energy_above_hull_meV_per_atom": 0}, "notes_on_the_results": {"notes": ["By their coarse meshes of k-points, the list's energies can be several meV off.", "The lowest orders that were compared lie within 1 meV per magnetic atom of each other, so in this method the crystal would order only below about 10 K, if at all, unless other pairs of spins couple more strongly.", "Spins are opposed in all of the Gd–Gd pairs at 4.27 Å. The spins form alternating (110) layers, 4.1 Å apart.", "This is the lowest state found from six collinear starts. The list's distances and energies, per Gd, are from rougher runs with fewer k-points, on the structure relaxed from parallel spins. With the full k-points, and relaxed only where that promised a gain, this state lies 0.9 meV per Gd below parallel spins. Relaxing this order promised next to no gain, so its structure is the one to which the parallel start relaxed. The list leaves out further states, from 0.0 up."]}}